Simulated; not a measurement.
{"subject": "Diffusion of the N interstitial along the Σ5 (001) twist boundary of TiN (rock salt)", "series": ["Interstitials diffusing along the Σ5 (001) twist boundary of TiN (rock salt), in which the moving element changes", "Diffusion of the N interstitial along grain boundaries of TiN (rock salt), in which the boundary changes"], "method": "Plane-wave PAW r²SCAN, at a cutoff of 510 eV, with no spin–orbit coupling, zero-point energy, tunnelling or entropy. The periodic cell has 232 sites and one defect, 9.5 Å from its images. Its size is fixed, as are the atoms at its second boundary, 13.0 Å away. The perfect crystal's cell has 128 sites, and meshes that are about as dense. A learned potential proposed the defect's forms and the hops between them, some of several atoms at once, within about 4.5 Å of the boundary. An optimiser of ours then relaxed on r²SCAN's forces the forms that might be lowest, and the forms and saddles of the lowest routes, aiming at 0.03 eV/Å, on 4 k-points and with a Gaussian smearing of 0.25 eV. Those runs had no spin. Hops in which atoms pass from site to site in a ring round the cell were left out. Each relaxed hop was traced from end to end, in steps that move no atom by more than about 1 Å, so a short one may have no points but its ends and its top. No frequencies were calculated. Each energy is a single point on 26 k-points, with a search for lower electronic states, extrapolated from a smearing of 0.15 eV. There the program solves a few k-points and interpolates to the rest, and the search's trials take a coarser mesh. The other methods are such single points on r²SCAN's deciding structures, on 26 k-points, scaled to their own volume of TiN: PBEsol (480 eV, lengths × 0.9931) and RPBE (480 eV, lengths × 1.01). Lengths, charges and moments are r²SCAN's. A route is a chain of hops that carries the defect on without end, at least partly along the named direction, and its migration barrier is its highest point over that defect's lowest form. Of the host's atoms only N was sent from site to site, so forms and routes with antisites weren't sought, though any that turned up count. They could raise or lower the barrier. The clean boundary has the crystal's composition, and a strongly bound defect may mean that a real one doesn't. Each migration barrier counts from the lowest state in its own cell, so where the boundary binds the mover it can have a higher one than the crystal and still carry more.", "known_errors": "In random cases without a gap, a second search, twice as hard and on another potential, changed the easiest direction's value by 0.03 eV on average (2% of the mean value), and by over 0.1 eV in 4 of 32, and the other direction's by 0.02 eV on average (1% of the mean value), and by over 0.1 eV in 3 of 32. In tests, mostly of metals' grain boundaries, a new search in a cell of about twice the area changed the easiest direction's value by 0.15 eV on average (8% of the mean value), and by over 0.1 eV in 7 of 12, and the other direction's by 0.13 eV on average (6% of the mean value), and by over 0.1 eV in 3 of 11. One ordered boundary or interface at 0 K isn't a real one, which is more disordered and has many routes.", "lab_check": "Too few measurements could be compared to pass or fail our migration barriers in conducting compounds. The mean error of r²SCAN was 1.56 eV for 3 loosely measured activation energies of guests in films of TiN (205% of their size, with all of ours too high). Such measurements disagree widely, and a film may have open gaps between its grains.", "clean_boundary": {"method": "r²SCAN", "crystal": "rock salt", "sigma": 5, "disorientation_deg": 36.87, "energy_J_m2": 2.335, "excess_volume_A": 0.51, "roomiest_hole_radius_A": 2.26, "roomiest_hole_radius_in_the_bulk_A": 1.83, "repeat_in_coincidence_cells": 1, "found_by": "A search of 3,110 trials on interatomic potentials, ranked by the learned PET-MAD, varied the grains' slide, the boundary's number of atoms and its repeat, at the crystal's composition. r²SCAN relaxed the lowest candidates, and this is the lowest of those that ended soundly, or the simplest that ties with it.", "parted_faces": "That work of separation is to the faces that its cut leaves. "}, "in_the_perfect_crystal": [{"defect": "the N interstitial", "searched": {"PET-MAD": {"starts": 35, "forms": 3, "paths": 204}, "r²SCAN": {"forms": 3, "paths": 4, "further_tops_looked_at": 3}}, "forms": [{"form": "A", "N_atom_farthest_off_a_site": {"neighbours_A": {"N": [1.34]}, "next_atom_beyond_those_A": 1.93, "Voronoi_volume_A3": 7.8, "from_the_nearest_N_site_A": 0.67, "Bader_charge_e": -1.05}, "over_the_lowest_form_eV": {"r²SCAN": 0.0}}, {"form": "B", "N_atom_farthest_off_a_site": {"neighbours_A": {"N": [1.34]}, "next_atom_beyond_those_A": 1.93, "Voronoi_volume_A3": 7.8, "from_the_nearest_N_site_A": 0.67, "Bader_charge_e": -1.05}, "over_the_lowest_form_eV": {"r²SCAN": 0.0}}, {"form": "C", "N_atom_farthest_off_a_site": {"neighbours_A": {"Ti": [1.86, 1.86, 1.86, 1.87], "N": [2.14, 2.14, 2.14, 2.14]}, "next_atom_beyond_those_A": 3.5, "Voronoi_volume_A3": 6.8, "from_the_nearest_N_site_A": 1.83, "Bader_charge_e": -1.23}, "host_atoms_well_off_their_sites": 1, "over_the_lowest_form_eV": {"r²SCAN": 0.64}}], "main_hops": [{"hop": 1, "between_forms": ["B", "C"], "atoms_that_move_A": [["N", 1.34]], "N_at_the_top": {"neighbours_A": {"N": [1.69, 2.25, 2.25, 2.25], "Ti": [1.87, 1.87, 1.87, 2.16]}, "next_atom_beyond_those_A": 3.2, "Voronoi_volume_A3": 6.9, "Bader_charge_e": -1.08}, "top_over_its_two_ends_eV": {"r²SCAN": [1.24, 0.6]}, "top_over_the_lowest_form_eV": {"r²SCAN": 1.24}}], "lowest_route_in_any_direction": {"hops_in_a_repeat": 2, "repeat_A": 3.0, "highest_hop": 1, "migration_barrier_eV": {"r²SCAN": 1.24, "PBEsol": 1.22, "RPBE": 1.18}}}], "at_the_boundary": [{"defect": "the N interstitial", "searched": {"PET-MAD": {"starts": 127, "forms": 30, "paths": 33}, "r²SCAN": {"forms": 8, "paths": 1}}, "forms": [{"form": "A", "N_atom_farthest_off_a_site": {"height_A": 0.36, "neighbours_A": {"Ti": [1.93, 2.2, 2.2, 2.2, 2.2]}, "next_atom_beyond_those_A": 2.59, "Voronoi_volume_A3": 10.5, "from_the_nearest_N_site_A": 2.43, "Bader_charge_e": -1.61}, "host_atoms_well_off_their_sites": 1, "over_the_lowest_form_eV": {"r²SCAN": 0.0}}, {"form": "B", "N_atom_farthest_off_a_site": {"height_A": 0.12, "neighbours_A": {"Ti": [1.93, 2.2, 2.2, 2.2, 2.2]}, "next_atom_beyond_those_A": 2.59, "Voronoi_volume_A3": 10.5, "from_the_nearest_N_site_A": 2.42, "Bader_charge_e": -1.61}, "host_atoms_well_off_their_sites": 1, "over_the_lowest_form_eV": {"r²SCAN": 0.11}}, {"form": "C", "N_atom_farthest_off_a_site": {"height_A": 0.72, "neighbours_A": {"N": [1.41]}, "next_atom_beyond_those_A": 2.08, "Voronoi_volume_A3": 10.4, "from_the_nearest_N_site_A": 1.48, "Bader_charge_e": -1.07}, "host_atoms_well_off_their_sites": 1, "over_the_lowest_form_eV": {"r²SCAN": 2.11}}, {"form": "D", "N_atom_farthest_off_a_site": {"height_A": 0.97, "neighbours_A": {"N": [1.41]}, "next_atom_beyond_those_A": 2.08, "Voronoi_volume_A3": 10.4, "from_the_nearest_N_site_A": 1.5, "Bader_charge_e": -1.07}, "host_atoms_well_off_their_sites": 1, "over_the_lowest_form_eV": {"r²SCAN": 2.2}}, {"form": "E", "N_atom_farthest_off_a_site": {"height_A": 0.08, "neighbours_A": {"N": [1.44]}, "next_atom_beyond_those_A": 1.99, "Voronoi_volume_A3": 9.0, "from_the_nearest_N_site_A": 2.26, "Bader_charge_e": -1.14}, "host_atoms_well_off_their_sites": 1, "over_the_lowest_form_eV": {"r²SCAN": 2.3}}, {"form": "F", "N_atom_farthest_off_a_site": {"height_A": 0.69, "neighbours_A": {"N": [1.39]}, "next_atom_beyond_those_A": 2.09, "Voronoi_volume_A3": 9.3, "from_the_nearest_N_site_A": 1.55, "Bader_charge_e": -1.11}, "host_atoms_well_off_their_sites": 2, "over_the_lowest_form_eV": {"r²SCAN": 2.51}}, {"form": "G", "N_atom_farthest_off_a_site": {"height_A": 0.2, "neighbours_A": {"N": [1.43]}, "next_atom_beyond_those_A": 1.96, "Voronoi_volume_A3": 10.1, "from_the_nearest_N_site_A": 1.2, "Bader_charge_e": -0.96}, "host_atoms_well_off_their_sites": 1, "over_the_lowest_form_eV": {"r²SCAN": 2.71}}, {"form": "H", "N_atom_farthest_off_a_site": {"height_A": 0.05, "neighbours_A": {"N": [1.46]}, "next_atom_beyond_those_A": 1.9, "Voronoi_volume_A3": 10.2, "from_the_nearest_N_site_A": 1.36, "Bader_charge_e": -1.03}, "host_atoms_well_off_their_sites": 1, "over_the_lowest_form_eV": {"r²SCAN": 2.83}}], "main_hops": [{"hop": 1, "between_forms": ["A", "B"], "atoms_that_move_A": [["N", 2.26], ["N", 2.26]], "N_at_the_top": {"height_A": 0.19, "neighbours_A": {"Ti": [1.87, 1.92]}, "next_atom_beyond_those_A": 2.21, "Voronoi_volume_A3": 11.5, "Bader_charge_e": -1.55}, "top_over_its_two_ends_eV": {"r²SCAN": [1.78, 1.67]}, "top_over_the_lowest_form_eV": {"r²SCAN": 1.78}}], "lowest_route_along_[310]": {"hops_in_a_repeat": 2, "repeat_A": {"[310]": 6.69, "[-130]": 6.69}, "highest_hop": 1, "migration_barrier_eV": {"r²SCAN": 1.78, "PBEsol": 1.95, "RPBE": 1.69}}, "lowest_route_along_[-130]": {"hops_in_a_repeat": 2, "repeat_A": {"[310]": 6.69, "[-130]": 6.69}, "highest_hop": 1, "migration_barrier_eV": {"r²SCAN": 1.78, "PBEsol": 1.95, "RPBE": 1.69}}}], "result": {"in the perfect crystal": {"migration_barrier_eV": {"r²SCAN": 1.24, "PBEsol": 1.22, "RPBE": 1.18}}, "along [310]": {"migration_barrier_eV": {"r²SCAN": 1.78, "PBEsol": 1.95, "RPBE": 1.69}}, "along [-130]": {"migration_barrier_eV": {"r²SCAN": 1.78, "PBEsol": 1.95, "RPBE": 1.69}}, "segregation_energy_eV_negative_if_bound": {"r²SCAN": -5.72, "PBEsol": -5.54, "RPBE": -5.13}, "easiest_top_over_the_lowest_state_in_the_perfect_crystal_eV": {"r²SCAN": -3.93, "PBEsol": -3.59, "RPBE": -3.44}, "easiest_direction_less_the_perfect_crystal_eV": {"r²SCAN": 0.55, "PBEsol": 0.73, "RPBE": 0.51}, "agreement": "The methods agree on the sign. In r²SCAN, PBEsol and RPBE the migration barrier is higher along the boundary. They span 0.22 eV, or 30% of the largest.", "with_the_segregation_energy_counted": {"about": "That difference plus the segregation energy is the change in the activation energy of the flux that this defect carries, while it's dilute and in equilibrium with the perfect crystal. A strongly bound one soon fills its sites, and then gains less. Another defect may carry more.", "easiest_direction_less_the_perfect_crystal_eV": {"r²SCAN": -5.17, "PBEsol": -4.81, "RPBE": -4.62}, "agreement": "The methods agree on the sign. In r²SCAN, PBEsol and RPBE that flux has a lower activation energy along the boundary. They span 0.55 eV, or 11% of the largest."}, "log10_rates": {"about": "The common logarithm of (kT/h) exp(−E/kT), per second, with that migration barrier as E. The prefactor is assumed, and entropies and correlation are left out, so it may be off by a few powers of ten. It's for a defect that is already there.", "at_100_C": {"easiest direction": {"r²SCAN": -11.2, "PBEsol": -13.4, "RPBE": -9.9, "spread": 3.5}, "perfect crystal": {"r²SCAN": -3.9, "PBEsol": -3.6, "RPBE": -3.0, "spread": 0.9}}, "at_400_C": {"easiest direction": {"r²SCAN": -0.2, "PBEsol": -1.5, "RPBE": 0.5, "spread": 2.0}, "perfect crystal": {"r²SCAN": 3.9, "PBEsol": 4.0, "RPBE": 4.3, "spread": 0.4}}}}, "structures": {"of": "the N interstitial, at the boundary, relaxed in r²SCAN", "cell_A": [[6.6917, 6.6917, 0.0], [-6.6917, 6.6917, 0.0], [0.0, 0.0, 25.5647]], "boundary_at_z_A": 12.78, "symbols": "Ti Ti Ti Ti Ti Ti Ti Ti N N N N N N N N Ti Ti Ti Ti Ti Ti Ti Ti Ti Ti Ti Ti Ti Ti Ti Ti Ti Ti Ti Ti Ti Ti Ti Ti Ti Ti Ti Ti Ti Ti Ti Ti Ti Ti Ti Ti Ti Ti Ti Ti Ti Ti Ti Ti Ti Ti Ti Ti Ti Ti Ti Ti Ti Ti Ti Ti Ti Ti Ti Ti Ti Ti Ti Ti Ti Ti Ti Ti Ti Ti Ti Ti Ti Ti Ti Ti Ti Ti Ti Ti Ti Ti Ti Ti Ti Ti Ti Ti Ti Ti Ti Ti Ti Ti Ti Ti Ti Ti Ti Ti Ti Ti Ti Ti Ti Ti Ti Ti N N N N N N N N N N N N N N N N N N N N N N N N N N N N N N N N N N N N N N N N N N N N N N N N N N N N N N N N N N N N N N N N N N N N N N N N N N N N N N N N N N N N N N N N N N N N N N N N N N N N N N N N N N N N N", "lowest_form_A": [[2.42, 1.08, 25.5], [5.61, 2.42, 25.5], [1.08, 4.27, 25.5], [4.27, 5.61, 25.5], [2.42, 7.77, 25.5], [5.61, 9.11, 25.5], [1.08, 10.96, 25.5], [4.27, 12.3, 25.5], [5.81, 4.45, 25.47], [4.45, 0.88, 25.47], [2.24, 5.81, 25.47], [0.88, 2.24, 25.47], [5.81, 11.14, 25.47], [4.45, 7.57, 25.47], [2.24, 12.5, 25.47], [0.88, 8.94, 25.47], [6.02, 4.71, 2.02], [1.98, 6.02, 2.02], [4.71, 0.67, 2.02], [0.67, 1.98, 2.02], [3.34, 3.35, 2.14], [1.33, 4.03, 4.12], [5.36, 2.66, 4.12], [4.03, 5.36, 4.12], [2.66, 1.33, 4.12], [0.0, 0.0, 4.19], [4.68, 0.66, 6.26], [2.01, 6.03, 6.26], [3.35, 3.35, 6.22], [6.03, 4.68, 6.26], [0.66, 2.01, 6.26], [0.0, 0.0, 8.32], [5.36, 2.67, 8.39], [1.33, 4.03, 8.39], [2.67, 1.33, 8.39], [4.02, 5.36, 8.39], [3.34, 3.35, 10.49], [0.65, 1.93, 10.47], [4.76, 0.65, 10.47], [1.94, 6.04, 10.47], [6.04, 4.76, 10.47], [4.13, 5.4, 12.51], [1.29, 4.13, 12.51], [5.4, 2.56, 12.51], [2.56, 1.29, 12.51], [5.36, 4.08, 14.92], [4.08, 1.33, 14.93], [2.61, 5.36, 14.93], [1.33, 2.61, 14.92], [-0.0, -0.0, 14.96], [3.34, 3.35, 16.99], [2.02, 0.68, 16.97], [6.01, 2.02, 16.97], [0.68, 4.67, 16.97], [4.67, 6.01, 16.97], [1.33, 2.67, 19.07], [5.36, 4.02, 19.07], [0.0, 0.0, 19.07], [2.67, 5.36, 19.07], [4.02, 1.33, 19.07], [4.66, 6.0, 21.2], [0.7, 4.66, 21.2], [6.0, 2.03, 21.2], [2.03, 0.7, 21.2], [3.35, 3.35, 21.21], [0.0, 0.0, 23.17], [1.32, 2.62, 23.29], [2.62, 5.38, 23.29], [4.07, 1.32, 23.29], [5.38, 4.07, 23.29], [6.02, 11.4, 2.02], [1.98, 12.71, 2.02], [4.71, 7.37, 2.02], [0.67, 8.67, 2.02], [3.34, 10.04, 2.13], [1.33, 10.72, 4.12], [5.36, 9.35, 4.12], [4.03, 12.06, 4.12], [2.66, 8.02, 4.12], [0.0, 6.69, 4.19], [4.68, 7.36, 6.26], [2.01, 12.72, 6.26], [3.34, 10.04, 6.26], [6.02, 11.37, 6.26], [0.67, 8.7, 6.26], [0.0, 6.69, 8.32], [5.36, 9.35, 8.4], [1.33, 10.73, 8.4], [2.65, 8.02, 8.4], [4.04, 12.06, 8.4], [3.35, 10.04, 10.38], [0.68, 8.71, 10.54], [4.68, 7.37, 10.54], [2.02, 12.71, 10.54], [6.02, 11.37, 10.54], [4.3, 12.31, 12.62], [1.08, 10.99, 12.62], [5.62, 9.08, 12.61], [2.39, 7.77, 12.62], [5.41, 10.76, 14.84], [4.07, 7.97, 14.84], [2.62, 12.1, 14.84], [1.28, 9.31, 14.84], [0.0, 6.69, 14.95], [3.34, 10.04, 16.9], [2.02, 7.39, 16.94], [5.99, 8.72, 16.94], [0.7, 11.36, 16.94], [4.67, 12.68, 16.94], [1.34, 9.36, 19.06], [5.35, 10.71, 19.06], [0.0, 6.69, 19.07], [2.67, 12.04, 19.06], [4.02, 8.03, 19.06], [4.66, 12.68, 21.2], [0.7, 11.35, 21.2], [5.99, 8.72, 21.2], [2.03, 7.39, 21.2], [3.35, 10.04, 21.21], [0.0, 6.69, 23.17], [1.32, 9.31, 23.28], [2.62, 12.07, 23.28], [4.07, 8.01, 23.28], [5.38, 10.76, 23.28], [5.35, 2.67, 2.02], [4.02, 5.35, 2.02], [1.34, 4.02, 2.02], [2.67, 1.34, 2.02], [0.0, 0.0, 2.09], [3.35, 3.35, 4.13], [0.67, 2.01, 4.14], [4.68, 0.67, 4.14], [6.02, 4.68, 4.14], [2.01, 6.02, 4.14], [0.0, 0.0, 6.25], [1.34, 4.02, 6.26], [5.35, 2.67, 6.26], [2.67, 1.34, 6.26], [4.02, 5.35, 6.26], [6.02, 4.68, 8.37], [2.01, 6.02, 8.37], [0.67, 2.01, 8.37], [4.68, 0.67, 8.37], [3.35, 3.34, 8.33], [0.0, 0.0, 10.43], [1.33, 4.0, 10.47], [2.69, 1.33, 10.47], [5.36, 2.69, 10.47], [4.0, 5.36, 10.47], [0.8, 2.09, 12.58], [2.09, 5.89, 12.58], [4.6, 0.8, 12.58], [5.89, 4.6, 12.58], [2.04, 0.71, 14.84], [0.71, 4.65, 14.84], [4.66, 5.98, 14.84], [5.98, 2.04, 14.84], [3.35, 3.35, 15.02], [0.0, 0.0, 16.95], [5.36, 4.02, 16.98], [2.67, 5.36, 16.98], [1.33, 2.67, 16.98], [4.02, 1.33, 16.98], [3.35, 3.35, 19.1], [2.01, 0.67, 19.08], [4.68, 6.02, 19.08], [6.02, 2.01, 19.08], [0.67, 4.68, 19.08], [1.33, 2.67, 21.19], [4.02, 1.33, 21.19], [5.36, 4.02, 21.19], [2.67, 5.36, 21.19], [0.0, 0.0, 21.19], [3.35, 3.35, 23.28], [4.67, 6.0, 23.3], [6.0, 2.02, 23.3], [2.02, 0.7, 23.3], [0.7, 4.67, 23.3], [5.35, 9.36, 2.03], [4.02, 12.04, 2.03], [1.34, 10.71, 2.03], [2.67, 8.04, 2.03], [0.0, 6.69, 2.09], [3.35, 10.04, 4.14], [0.67, 8.7, 4.14], [4.68, 7.36, 4.14], [6.02, 11.37, 4.14], [2.01, 12.71, 4.14], [0.0, 6.69, 6.25], [1.34, 10.71, 6.26], [5.35, 9.36, 6.26], [2.67, 8.03, 6.26], [4.02, 12.04, 6.26], [6.02, 11.37, 8.38], [2.02, 12.71, 8.38], [0.67, 8.71, 8.38], [4.67, 7.36, 8.38], [3.35, 10.04, 8.38], [0.0, 6.69, 10.43], [1.35, 10.73, 10.51], [2.65, 8.04, 10.51], [5.34, 9.35, 10.51], [4.04, 12.03, 10.51], [0.84, 9.0, 12.65], [2.31, 12.55, 12.65], [4.39, 7.53, 12.65], [5.86, 11.08, 12.65], [2.02, 7.38, 14.82], [0.69, 11.36, 14.82], [4.67, 12.69, 14.82], [6.0, 8.71, 14.82], [3.35, 10.04, 14.77], [0.0, 6.69, 16.94], [5.35, 10.71, 16.94], [2.68, 12.04, 16.94], [1.34, 9.37, 16.94], [4.01, 8.03, 16.94], [3.34, 10.04, 19.05], [2.01, 7.37, 19.07], [4.68, 12.71, 19.07], [6.02, 8.7, 19.07], [0.68, 11.38, 19.07], [1.34, 9.37, 21.18], [4.02, 8.03, 21.18], [5.36, 10.71, 21.18], [2.67, 12.05, 21.18], [0.0, 6.69, 21.19], [3.34, 10.04, 23.26], [4.67, 12.69, 23.3], [6.0, 8.71, 23.3], [2.02, 7.39, 23.3], [0.7, 11.36, 23.3], [-3.35, 10.04, 12.42]], "top_of_the_easiest_route_A": [[2.42, 1.08, 25.5], [5.61, 2.42, 25.5], [1.08, 4.27, 25.5], [4.27, 5.61, 25.5], [2.42, 7.77, 25.5], [5.61, 9.11, 25.5], [1.08, 10.96, 25.5], [4.27, 12.3, 25.5], [5.81, 4.45, 25.47], [4.45, 0.88, 25.47], [2.24, 5.81, 25.47], [0.88, 2.24, 25.47], [5.81, 11.14, 25.47], [4.45, 7.57, 25.47], [2.24, 12.5, 25.47], [0.88, 8.94, 25.47], [6.04, 4.73, 2.02], [2.0, 6.03, 2.03], [4.72, 0.69, 2.03], [0.69, 2.0, 2.03], [3.36, 3.36, 2.15], [1.36, 4.06, 4.13], [5.4, 2.69, 4.14], [4.06, 5.4, 4.14], [2.69, 1.36, 4.14], [0.03, 0.03, 4.19], [4.72, 0.71, 6.28], [2.05, 6.06, 6.29], [3.4, 3.39, 6.25], [6.07, 4.73, 6.28], [0.72, 2.06, 6.26], [0.06, 0.08, 8.33], [5.41, 2.72, 8.43], [1.41, 4.07, 8.45], [2.73, 1.41, 8.43], [4.08, 5.4, 8.41], [3.56, 3.44, 10.64], [0.77, 2.03, 10.52], [4.74, 0.7, 10.49], [2.02, 6.04, 10.5], [6.13, 4.93, 10.48], [4.39, 5.63, 12.67], [1.05, 4.29, 12.62], [5.58, 2.32, 12.65], [2.4, 0.94, 12.66], [5.1, 3.9, 14.85], [4.0, 1.22, 14.87], [2.54, 5.35, 14.87], [1.29, 2.55, 14.81], [-0.12, -0.23, 14.66], [3.25, 3.26, 16.98], [1.92, 0.6, 16.9], [5.94, 1.98, 16.93], [0.62, 4.59, 16.94], [4.62, 5.94, 16.91], [1.27, 2.61, 19.07], [5.3, 3.96, 19.05], [-0.06, -0.06, 19.08], [2.61, 5.31, 19.05], [3.96, 1.27, 19.06], [4.62, 5.95, 21.18], [0.65, 4.62, 21.18], [5.95, 1.98, 21.19], [1.98, 0.65, 21.18], [3.3, 3.3, 21.19], [-0.03, -0.04, 23.15], [1.28, 2.59, 23.27], [2.6, 5.35, 23.28], [4.04, 1.29, 23.27], [5.34, 4.04, 23.27], [6.04, 11.42, 2.03], [2.0, 12.72, 2.03], [4.72, 7.38, 2.02], [0.69, 8.7, 2.03], [3.37, 10.06, 2.14], [1.35, 10.75, 4.13], [5.4, 9.38, 4.13], [4.07, 12.09, 4.13], [2.69, 8.04, 4.13], [0.03, 6.72, 4.19], [4.72, 7.4, 6.28], [2.06, 12.76, 6.27], [3.39, 10.08, 6.27], [6.07, 11.41, 6.28], [0.71, 8.75, 6.28], [0.05, 6.74, 8.38], [5.43, 9.4, 8.38], [1.36, 10.78, 8.39], [2.69, 8.06, 8.39], [4.09, 12.11, 8.39], [3.39, 10.09, 10.35], [0.74, 8.8, 10.5], [4.68, 7.48, 10.46], [2.1, 12.72, 10.47], [6.04, 11.39, 10.49], [4.39, 12.31, 12.65], [1.0, 11.14, 12.68], [5.72, 9.0, 12.69], [2.32, 7.72, 12.66], [5.34, 10.68, 14.84], [3.98, 8.01, 14.82], [2.63, 11.97, 14.84], [1.22, 9.27, 14.82], [-0.07, 6.63, 14.98], [3.28, 9.97, 16.93], [1.97, 7.33, 16.93], [5.95, 8.61, 16.88], [0.61, 11.31, 16.89], [4.6, 12.62, 16.93], [1.28, 9.31, 19.05], [5.3, 10.65, 19.05], [-0.06, 6.64, 19.07], [2.62, 11.99, 19.04], [3.97, 7.97, 19.04], [4.62, 12.64, 21.18], [0.65, 11.31, 21.18], [5.95, 8.67, 21.18], [1.98, 7.34, 21.18], [3.3, 9.99, 21.18], [-0.03, 6.65, 23.16], [1.28, 9.28, 23.28], [2.6, 12.04, 23.27], [4.04, 7.98, 23.27], [5.34, 10.73, 23.27], [5.37, 2.69, 2.03], [4.04, 5.37, 2.03], [1.36, 4.04, 2.03], [2.69, 1.36, 2.03], [0.02, 0.02, 2.09], [3.38, 3.38, 4.15], [0.71, 2.04, 4.15], [4.71, 0.7, 4.16], [6.05, 4.71, 4.16], [2.04, 6.05, 4.16], [0.04, 0.05, 6.25], [1.39, 4.06, 6.29], [5.4, 2.72, 6.28], [2.72, 1.39, 6.28], [4.06, 5.4, 6.28], [6.07, 4.75, 8.39], [2.06, 6.06, 8.4], [0.74, 2.08, 8.39], [4.74, 0.72, 8.39], [3.41, 3.4, 8.45], [0.09, 0.13, 10.34], [1.41, 4.06, 10.55], [2.75, 1.39, 10.54], [5.46, 2.71, 10.53], [4.1, 5.46, 10.52], [1.02, 2.3, 12.66], [2.24, 5.81, 12.63], [4.42, 0.84, 12.64], [6.31, 5.71, 12.6], [1.94, 0.58, 14.78], [0.64, 4.62, 14.82], [4.56, 5.92, 14.8], [5.92, 1.94, 14.81], [3.2, 3.24, 14.98], [-0.07, -0.08, 16.87], [5.27, 3.95, 16.94], [2.61, 5.3, 16.95], [1.26, 2.59, 16.94], [3.94, 1.26, 16.95], [3.28, 3.29, 19.08], [1.94, 0.61, 19.04], [4.63, 5.96, 19.05], [5.96, 1.95, 19.06], [0.62, 4.62, 19.06], [1.29, 2.63, 21.18], [3.97, 1.29, 21.17], [5.31, 3.98, 21.17], [2.63, 5.31, 21.17], [-0.05, -0.04, 21.18], [3.31, 3.31, 23.25], [4.64, 5.97, 23.3], [5.97, 1.99, 23.3], [1.99, 0.66, 23.29], [0.67, 4.64, 23.29], [5.37, 9.38, 2.03], [4.04, 12.06, 2.03], [1.36, 10.73, 2.03], [2.69, 8.05, 2.03], [0.02, 6.71, 2.1], [3.38, 10.07, 4.15], [0.7, 8.73, 4.16], [4.71, 7.39, 4.15], [6.05, 11.4, 4.16], [2.04, 12.74, 4.15], [0.04, 6.73, 6.28], [1.38, 10.76, 6.26], [5.4, 9.4, 6.26], [2.71, 8.07, 6.26], [4.07, 12.09, 6.27], [6.08, 11.42, 8.39], [2.08, 12.77, 8.38], [0.71, 8.76, 8.39], [4.72, 7.42, 8.38], [3.39, 10.09, 8.38], [0.05, 6.74, 10.49], [1.39, 10.79, 10.52], [2.68, 8.09, 10.52], [5.4, 9.39, 10.51], [4.09, 12.07, 10.51], [0.91, 9.11, 12.66], [2.47, 12.31, 12.68], [4.22, 7.79, 12.69], [5.77, 10.98, 12.66], [1.94, 7.34, 14.81], [0.62, 11.25, 14.79], [4.64, 12.62, 14.82], [5.96, 8.62, 14.78], [3.28, 9.98, 14.83], [-0.06, 6.63, 16.95], [5.3, 10.63, 16.94], [2.61, 11.98, 16.93], [1.27, 9.31, 16.93], [3.96, 7.96, 16.93], [3.29, 9.98, 19.05], [1.95, 7.31, 19.06], [4.63, 12.65, 19.06], [5.96, 8.64, 19.04], [0.61, 11.32, 19.04], [1.29, 9.32, 21.17], [3.98, 7.98, 21.17], [5.31, 10.66, 21.17], [2.63, 12.0, 21.17], [-0.04, 6.65, 21.18], [3.31, 10.0, 23.24], [4.64, 12.66, 23.3], [5.97, 8.68, 23.3], [1.99, 7.36, 23.29], [0.67, 11.33, 23.29], [-2.35, 10.41, 12.74]]}, "run_times": ["search for forms and paths on the learned potential PET-MAD, 2 runs (129 to 233 atoms): 46 to 1,569 s each on 16 vCPUs (AMD EPYC, Intel Xeon).", "r²SCAN relaxations of forms, paths and saddles in the DFT code, 6 runs (233 atoms): 572 to 4,126 s each on 16 vCPUs (AMD EPYC, Intel Xeon).", "search for forms and paths on the learned potential PET-MAD, 13 runs (129 to 233 atoms): 2 to 2,817 s each on 8 vCPUs (AMD EPYC, Intel Xeon).", "r²SCAN single point, with a search for lower electronic states, in the DFT code, 14 runs (129 to 233 atoms): 29 to 82 s each on one H100.", "PBEsol stresses of the perfect crystal, for its lattice, in the DFT code (2 atoms): 5 s on 16 vCPUs (AMD EPYC).", "PBEsol single point, with a search for lower electronic states, in the DFT code, 6 runs (129 to 233 atoms): 19 to 41 s each on one H100.", "RPBE stresses of the perfect crystal, for its lattice, in the DFT code (2 atoms): 5 s on 16 vCPUs (AMD EPYC).", "RPBE single point, with a search for lower electronic states, in the DFT code, 6 runs (129 to 233 atoms): 18 to 39 s each on one H100.", "r²SCAN relaxations of forms, paths and saddles in the DFT code, 9 runs (129 atoms): 230 to 3,890 s each on 8 vCPUs (Intel Xeon).", "r²SCAN relaxations of forms, paths and saddles in the DFT code, 5 runs (129 atoms): 23 to 41 s each on one H100.", "force constants on the learned potential PET-MAD, from which DFT's optimiser starts, 2 runs (129 atoms): 42 to 43 s each on 8 vCPUs (AMD EPYC 9755).", "r²SCAN single point, with a search for lower electronic states, in the DFT code (128 atoms): 316 s on 16 vCPUs (AMD EPYC).", "PBEsol single point, with a search for lower electronic states, in the DFT code (128 atoms): 151 s on 16 vCPUs (AMD EPYC).", "RPBE single point, with a search for lower electronic states, in the DFT code (128 atoms): 141 s on 16 vCPUs (AMD EPYC)."]}